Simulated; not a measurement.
{"formula": "Ba2Cu3F12", "space_group": "P-1", "property": "effective masses", "method": {"name": "r²SCAN without spin–orbit coupling or phonons, as the bare bands' conductivity masses, averaged over each edge's carriers at 300 K", "program": "The DFT code and BoltzTraP2 26.3.1", "known_error": "We have no test on magnets, whose masses depend strongly on the functional."}, "notes": ["A carrier's mass is the harmonic mean over directions.", "The distance to the next band is the least at one k-point, among the states within 0.1 eV of the edge.", "The moments are held in their order, which a real crystal may have lost at 300 K. Another order, even of nearly the same energy, can halve or double a heavy mass.", "Values are capped at 50 mₑ. A heavier mass is only rough, and the interpolation's noise can make it far too light.", "The remaining notes are on the crystal's structure and ground state.", "r²SCAN can choose the wrong magnetic order, or give one to a crystal that really has none."], "caution": "Some of these results are doubtful; see the notes after them.", "structure": {"cell": {"a": 5.268, "b": 6.831, "c": 7.389, "alpha": 64.28, "beta": 71.01, "gamma": 73.35}, "sites": [["Ba", "2i", 0.2093, 0.2943, 0.2581], ["Cu", "1a", 0, 0, 0], ["Cu", "2i", 0.44, 0.7227, 0.337], ["F", "2i", 0.0503, 0.7179, 1.0001], ["F", "2i", 0.1066, 0.8861, 0.2586], ["F", "2i", 0.254, 0.4637, 0.5418], ["F", "2i", 0.3771, 0.0311, 0.8401], ["F", "2i", 0.3206, 0.8453, 0.5389], ["F", "2i", 0.4686, 0.4074, 0.8554]], "relaxed_in": "r²SCAN", "starting_structure": "a guess, made by putting other elements into another crystal's structure, and relaxing or resizing it with learned potentials"}, "values": {"electron_mass_mₑ": 1.5, "electron_masses_by_direction_mₑ": {"at 2° from [11−1]": 0.52, "at 19° from [1−11]": 16, "at 6° from [1−1−1]": "over 50"}, "electron_density_of_states_mass_mₑ": 5.1, "effective_density_of_conduction_states_at_300_K_per_cm3": 2.9e+20, "distance_to_the_next_conduction_band_of_its_spin_eV": 0.45, "hole_mass_mₑ": 2.5, "hole_masses_by_direction_mₑ": {"along [11−1]": 0.83, "at 20° from [1−11]": "over 50", "at 6° from [1−1−1]": "over 50"}, "hole_density_of_states_mass_mₑ": 7.3, "effective_density_of_valence_states_at_300_K_per_cm3": 5e+20, "distance_to_the_next_valence_band_of_its_spin_eV": 0.92}, "ground_state": {"method": "r²SCAN", "program": "dft", "energy_above_hull_meV_per_atom": 0, "magnetic_order": "antiferromagnetic"}, "notes_on_the_results": {"notes": ["Electrons: 0.52 mₑ at 2° from [11−1], 16.5 at 19° from [1−11] and 600 at 6° from [1−1−1], with a harmonic mean of 1.51. Their density-of-states mass, with all bands and valleys, is 5.13 mₑ. At the edge's own wavevector, the next band of its spin lies 0.61 eV higher. Among the states within 0.1 eV of the edge, that vertical distance falls to about 0.45 eV.", "Holes: 0.83 mₑ along [11−1], 99 at 20° from [1−11] and 470 at 6° from [1−1−1], with a harmonic mean of 2.47. Their density-of-states mass, with all bands and valleys, is 7.34 mₑ. At the edge's own wavevector, the next band of its spin lies 1.03 eV lower. Among the states within 0.1 eV of the edge, that vertical distance falls to about 0.92 eV.", "The gap of these bands, 0.11 eV, is well under HSE06's, 0.65, but HSE06 can overstate the gaps of such compounds, so either may be the nearer.", "The real crystal may be a metal, without these band edges.", "The magnetic cell is twice as large as the crystal's primitive cell. That folds the bands, so the next band can be the same one, brought from another wavevector.", "The remaining notes are on the crystal's structure and ground state.", "Without a U, the gap in r²SCAN of a compound with moments on an open d shell can be several times too narrow."]}, "run_times": {"this_property": ["r²SCAN single point with band energies, 5 runs (34 atoms, 120 k-points, spin-polarised): from 78 s (bands at 62 k-points) to 2.4 min (bands at 320 k-points) on 16 vCPUs (AMD EPYC), summing to 10 min.", "BoltzTraP2, band interpolation and Boltzmann transport (34 atoms, 6 bands, 593 irreducible k-points): 5 s on 4 vCPUs (AMD EPYC).", "Together these used 2.7 vCPU-hours."]}}